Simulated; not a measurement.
{"material": "Pm-3m AuZn(100) on R-3c AlF₃(01-12)", "family": "metals on semiconductors and insulators", "design": {"substrate": "AlF3", "film": "AuZn", "fit": 1}, "method": "One abrupt interface between two stoichiometric slabs in vacuum, at 0 K, with the film strained to the substrate. Indices are on the axes of each space group's standard setting. Each crystal was relaxed beforehand in r²SCAN+rVV10 in VASP. The learned potential PET-MAD ranked its faces and endings, and with D3 chose the arrangement, and but for magnetic metals and some other magnets set the film's thinning and inner displacements and each slab's far face, which DFT holds as they are. r²SCAN+rVV10 in our DFT code (PAW, 480 eV, dipole correction) relaxed up to 6 Å on each side of the interface, and the same atoms of each slab alone, for up to three pairs of endings. The values are those of the pair with the highest work of separation less the cost of its two cuts, which is the potential's less what the bare slabs gain in DFT. Band edges are those of the unstrained bulk crystals in HSE06, plus any spin–orbit shift from r²SCAN in VASP, lined up by the atoms' potentials in each slab's middle, and followed to the interface along any field there.", "check_against_measurements": {"summary": "The barriers were compared with published measurements on 249 pairs, whatever face was measured and with a pair's two barriers related by its measured gap, and were 0.45 eV off for electrons and 0.53 for holes (root mean square), with the largest misses on wide gaps. Their differences between two substrates under one metal beat predicting none, though for electrons only narrowly without the gaps of over 5 eV, but those between two metals on one substrate didn't: they were 0.44 eV off against 0.38, though 70% of those measured at 0.2 eV or more had the right sign. The works were compared with those of 62 pairs, mostly from liquid drops on ceramics or glass and then raised by 28% (the median by which the solid metals' calculated surface energies exceed their liquids' measured surface tensions), and were 0.76 J/m² too high on average, most of all on nitrides, SiC and diamond, and their differences were worse than predicting none (1.04 against 0.54 J/m²). The dipole is unchecked. Where two metals' barriers were calculated to differ by 0.65 eV or more, the measured difference was typically a third of that, so a ranking of metals is the calculation's, and may not hold in real contacts. The 25 electron barriers that were calculated at 0.6 eV or less, with 1.5 eV or more for holes, were 0.5 eV too low on average. About a fifth of the library was added after this comparison: most of its magnets, ordered alloys and semimetals, every crystal of over 24 atoms, and those with Pr, Nd or a noble gas. Eleven electron barriers with those metals, seven of them Cr's, were then 0.77 eV off, or 0.43 without Cr on BN, which was 2.2 eV too low. Three more were stopped unfinished.", "properties": {"electron barrier": {"bar": "missed, with an error in a change of substrate of 0.63 eV, against a bar of 0.40 and 1.31 for predicting no change", "least_change_taken_as_resolved": "0.65 eV"}, "hole barrier": {"bar": "missed, with an error in a change of substrate of 0.80 eV, against a bar of 0.40 and 1.71 for predicting no change", "least_change_taken_as_resolved": "0.8 eV"}}, "failed": {"a barrier's change between two metals on one substrate": "an error of 0.44 eV, against a bar of 0.40 and 0.38 for predicting no change", "work of separation": "an error in a change of 1.04 J/m², against a bar of 0.45 and 0.54 for predicting no change"}}, "known_limit": "Against measurements of liquid metals on crystals with a gap, this method's works of separation did worse than predicting no change. They are those of ideal, clean faces, and can be many times the measured ones, above all on diamond, SiC and nitrides. Our DFT code often warns that a k-mesh, which is shifted off Γ, lacks the crystal's symmetry. For 107 bulk crystals with that warning, the HSE06 gaps were within 0.1 eV of VASP's. Its effect on the slabs is untested.", "warnings": ["Nothing tests how far the two crystals would react in time, or whether this interface could be grown. Other faces, endings or oxygen contents can give very different values."], "caution": "Some of these results are doubtful; see the notes after them.", "substrate": {"formula": "AlF3", "space_group": "R-3c", "lattice_lengths_A": [4.795, 4.795, 12.48], "face": "(01-12)", "cells_in_the_ending": 1, "outer_planes_before_relaxing": "F, F₂ at 1.4 Å, Al₂ at 1.7 Å, F₂ at 2.1 Å (the cut goes through a plane of F₂, and leaves it partly filled, with F)", "on_the_relaxed_bare_face": "each element's outermost atom lies at a depth of 0.0 Å for F and 1.6 Å for Al", "hse06_gap_eV": 10.75, "r2scan_rvv10_gap_without_spin_orbit_coupling_eV": 9.22, "spin_orbit_coupling_included": false, "bare_ionisation_energy_eV": 13.55, "bare_electron_affinity_eV": 2.8}, "film": {"formula": "AuZn", "space_group": "Pm-3m", "lattice_lengths_A": [3.14, 3.14, 3.14], "face": "(100)", "cells_in_the_ending": 1, "outer_planes_before_relaxing": "Zn, Au at 1.6 Å", "on_the_relaxed_bare_face": "each element's outermost atom lies at a depth of 0.0 Å for Zn and 0.4 Å for Au", "note": "The lattice lengths are the unstrained crystal's, and the bare levels the strained film's.", "bare_work_function_eV": 4.35}, "fit": "5 cells of AuZn(100) on 2 of AlF₃(01-12), with [02-1] along [20-2-1], in 47.9 Å² and 136 atoms; the film is strained by +0.7% and −3.4% in the plane and +2.8% along its normal", "values": {"electron_barrier_eV": 3.0, "hole_barrier_eV": 7.75, "work_of_separation_J_per_m2": 0.64, "shortest_distance_across_A": 2.04, "interface_dipole_eV": -1.45}, "standard_errors": {}, "definitions": {"electron_barrier_eV": "The substrate's conduction edge less the Fermi level.", "hole_barrier_eV": "The Fermi level less the substrate's valence edge.", "work_of_separation_J_per_m2": "The energy to part the interface into two relaxed slabs, with the film still strained.", "shortest_distance_across_A": "The shortest distance between an atom of the substrate and one of the film.", "interface_dipole_eV": "How far joining raises the film's levels against the substrate's, from where a common vacuum level puts them."}, "search": ["the learned potential PET-MAD, with D3's dispersion, relaxed 32 placings of 2 pairs of endings, and has a work of separation of 0.76 J/m² for this one", "AlF₃ ends, before relaxing and in one cell of its face, in F, F₂ at 1.4 Å, Al₂ at 1.7 Å, F₂ at 2.1 Å (the cut goes through a plane of F₂, and leaves it partly filled, with F)", "AuZn ends, before relaxing and in one cell of its face, in Zn, Au at 1.6 Å"], "other_endings": ["in the same DFT with AuZn ending in Au, Zn at 1.6 Å, which ranks 0.49 J/m² behind: electron barrier 2.29 eV, hole barrier 8.46 eV, dipole −0.16 eV and work of separation 0.33 J/m², with a bare work function of 4.93 eV for AuZn and Au–F nearest across (its joined cell's furthest atom, of Au, moved 0.44 Å)"], "bonding": "shortest distance across 2.04 Å (Zn–F, the film's atom first); contacts within 1.17 times their covalent radii and 0.7 Å of both atoms' shortest: Zn–F 2.1 per nm² at 2.04 Å", "structure": {"cell_A": [[4.795, 4.997, 0.0], [-4.795, 4.997, 0.0], [0.0, 0.0, 48.0]], "symbols": "F F F Al Al F F F F F F Al Al F F F F F F Al Al F F F F F F Al Al F F F F F F Al Al F F F F F F Al Al F F F F F F Al Al F F F F F F Al Al F F F F F F Al Al F F F F F F Al Al F F F F F F Al Al F F F F F F Al Al F F F Au Zn Au Zn Au Zn Au Zn Au Zn Au Zn Au Zn Au Zn Au Zn Au Zn Au Zn Au Zn Au Zn Au Zn Au Zn Au Zn Au Zn Au Zn Au Zn Au Zn", "substrate_atoms": 96, "positions_from_the_learned_potential_A": [[-0.48, 6.12, 7.29], [1.52, 2.05, 8.67], [1.11, 4.5, 8.61], [0.03, 5.98, 8.87], [2.39, 3.46, 9.22], [3.43, 4.88, 9.33], [-0.94, 7.48, 9.38], [1.85, 3.39, 10.86], [0.47, 0.88, 10.72], [3.83, 4.3, 12.16], [-1.44, 6.81, 12.16], [2.4, 3.29, 12.56], [0.01, 5.79, 12.48], [0.96, 2.27, 12.88], [1.44, 4.77, 12.88], [-0.48, 5.69, 14.26], [2.88, 3.19, 14.26], [1.44, 1.61, 15.64], [0.96, 4.11, 15.64], [-0.0, 5.59, 15.99], [2.4, 3.09, 15.99], [3.35, 4.57, 16.34], [-0.96, 7.07, 16.34], [1.91, 2.99, 17.71], [-4.31, 5.49, 17.71], [-0.96, 8.91, 19.09], [-1.44, 6.41, 19.09], [2.4, 2.89, 19.44], [-0.0, 5.39, 19.44], [0.96, 1.88, 19.79], [1.44, 4.38, 19.79], [-0.48, 5.29, 21.17], [-1.91, 7.79, 21.17], [-3.34, 6.21, 22.54], [0.96, 3.7, 22.59], [-0.01, 5.19, 22.9], [2.41, 2.7, 22.89], [3.38, 4.18, 23.29], [-0.95, 6.68, 23.28], [1.93, 2.6, 24.67], [-4.22, 5.09, 24.57], [-0.93, 8.54, 26.12], [-1.49, 6.0, 26.07], [2.38, 2.51, 26.4], [-4.73, 5.0, 26.21], [0.9, 1.46, 26.76], [1.43, 4.0, 26.74], [-1.98, 7.43, 28.1], [-0.48, 1.12, 7.29], [1.52, 7.04, 8.67], [-3.69, 4.5, 8.61], [0.03, 0.99, 8.87], [-2.4, 3.46, 9.22], [-1.37, 4.88, 9.33], [-0.94, 2.48, 9.38], [-2.94, 3.39, 10.86], [0.47, 5.88, 10.72], [-0.96, 4.3, 12.16], [-1.44, 1.81, 12.16], [-2.39, 3.29, 12.56], [0.01, 0.79, 12.48], [0.96, 7.27, 12.88], [-3.35, 4.77, 12.88], [-0.48, 0.69, 14.26], [-1.91, 3.19, 14.26], [1.44, 6.61, 15.64], [-3.84, 4.11, 15.64], [-0.0, 0.59, 15.99], [-2.4, 3.09, 15.99], [-1.44, 4.57, 16.34], [-0.96, 2.07, 16.34], [1.91, 7.99, 17.71], [0.48, 5.49, 17.71], [-0.96, 3.91, 19.09], [3.35, 6.41, 19.09], [-2.4, 2.89, 19.44], [-0.0, 0.4, 19.44], [0.96, 6.87, 19.79], [-3.35, 4.38, 19.79], [4.31, 5.29, 21.17], [-1.91, 2.8, 21.17], [1.45, 6.19, 22.59], [0.95, 8.68, 22.55], [0.01, 0.19, 22.85], [-2.39, 2.68, 22.89], [-1.45, 4.17, 23.27], [-0.94, 1.67, 23.28], [1.93, 7.58, 24.67], [0.44, 5.08, 24.67], [-0.97, 3.5, 26.09], [3.37, 5.95, 26.08], [2.39, 7.46, 26.4], [-0.04, 5.0, 26.42], [0.91, 6.49, 26.72], [-3.39, 3.99, 26.76], [-1.98, 2.32, 28.09], [-2.04, 3.47, 40.71], [-1.08, 1.48, 39.25], [-2.03, 3.48, 37.57], [-1.07, 1.48, 35.98], [-2.04, 3.51, 34.4], [-0.99, 1.52, 32.74], [-2.0, 3.61, 31.31], [-1.2, 1.6, 29.79], [0.84, 2.47, 40.71], [-2.99, 5.47, 39.25], [0.84, 2.48, 37.57], [-2.99, 5.48, 35.98], [0.87, 2.45, 34.42], [-3.29, 5.47, 32.64], [0.91, 2.57, 30.98], [-1.73, 5.36, 29.02], [1.8, 5.47, 40.71], [2.76, 3.48, 39.25], [1.8, 5.48, 37.57], [2.76, 3.48, 35.98], [1.83, 5.52, 34.36], [2.79, 3.49, 32.85], [1.84, 5.43, 31.29], [3.22, 3.64, 29.95], [-0.12, 9.47, 40.71], [0.84, 7.47, 39.25], [-0.12, 9.48, 37.57], [0.84, 7.48, 35.98], [-0.13, 9.48, 34.41], [0.83, 7.54, 32.84], [-4.13, 4.93, 29.82], [0.8, 7.42, 30.01], [-1.08, 6.47, 40.71], [-0.12, 4.48, 39.25], [-1.07, 6.48, 37.57], [-0.12, 4.48, 35.98], [-1.1, 6.42, 34.39], [-0.06, 4.41, 32.84], [-1.16, 6.44, 31.41], [0.45, 4.51, 29.29]], "relaxed_positions_A": [[-0.48, 6.12, 7.29], [1.52, 2.05, 8.67], [1.11, 4.5, 8.61], [0.03, 5.98, 8.87], [2.39, 3.46, 9.22], [3.43, 4.88, 9.33], [-0.94, 7.48, 9.38], [1.85, 3.39, 10.86], [0.47, 0.88, 10.72], [3.83, 4.3, 12.16], [-1.44, 6.81, 12.16], [2.4, 3.29, 12.56], [0.01, 5.79, 12.48], [0.96, 2.27, 12.88], [1.44, 4.77, 12.88], [-0.48, 5.69, 14.26], [2.88, 3.19, 14.26], [1.44, 1.61, 15.64], [0.96, 4.11, 15.64], [0.0, 5.59, 15.99], [2.4, 3.09, 15.99], [3.35, 4.57, 16.34], [-0.96, 7.07, 16.34], [1.91, 2.99, 17.71], [-4.31, 5.49, 17.71], [-0.96, 8.91, 19.09], [-1.44, 6.41, 19.09], [2.4, 2.89, 19.44], [0.0, 5.39, 19.44], [0.96, 1.88, 19.79], [1.44, 4.38, 19.79], [-0.48, 5.29, 21.17], [-1.91, 7.79, 21.17], [-3.35, 6.22, 22.53], [0.95, 3.71, 22.56], [-0.01, 5.19, 22.93], [2.4, 2.7, 22.9], [3.36, 4.19, 23.26], [-0.95, 6.69, 23.25], [1.92, 2.62, 24.64], [-4.27, 5.1, 24.59], [-0.94, 8.55, 26.06], [-1.5, 6.01, 26.01], [2.38, 2.52, 26.37], [-4.74, 5.01, 26.27], [0.91, 1.49, 26.7], [1.43, 4.01, 26.69], [-1.95, 7.42, 28.05], [-0.48, 1.12, 7.29], [1.52, 7.04, 8.67], [-3.69, 4.5, 8.61], [0.03, 0.99, 8.87], [-2.4, 3.46, 9.22], [-1.37, 4.88, 9.33], [-0.94, 2.48, 9.38], [-2.94, 3.39, 10.86], [0.47, 5.88, 10.72], [-0.96, 4.3, 12.16], [-1.44, 1.81, 12.16], [-2.39, 3.29, 12.56], [0.01, 0.79, 12.48], [0.96, 7.27, 12.88], [-3.35, 4.77, 12.88], [-0.48, 0.69, 14.26], [-1.91, 3.19, 14.26], [1.44, 6.61, 15.64], [-3.84, 4.11, 15.64], [0.0, 0.59, 15.99], [-2.4, 3.09, 15.99], [-1.44, 4.57, 16.34], [-0.96, 2.07, 16.34], [1.91, 7.99, 17.71], [0.48, 5.49, 17.71], [-0.96, 3.91, 19.09], [3.35, 6.41, 19.09], [-2.4, 2.89, 19.44], [0.0, 0.4, 19.44], [0.96, 6.87, 19.79], [-3.35, 4.38, 19.79], [4.31, 5.29, 21.17], [-1.91, 2.8, 21.17], [1.44, 6.2, 22.57], [0.95, 8.7, 22.54], [0.01, 0.2, 22.87], [-2.4, 2.69, 22.91], [-1.46, 4.18, 23.25], [-0.94, 1.68, 23.25], [1.94, 7.57, 24.65], [0.43, 5.09, 24.67], [-0.97, 3.5, 26.05], [3.36, 5.96, 26.07], [2.39, 7.47, 26.4], [-0.06, 5.0, 26.46], [0.89, 6.5, 26.68], [-3.37, 4.0, 26.7], [-2.0, 2.34, 28.07], [-2.02, 3.52, 40.6], [-1.06, 1.52, 39.13], [-2.02, 3.53, 37.45], [-1.06, 1.53, 35.87], [-2.02, 3.57, 34.31], [-0.98, 1.58, 32.62], [-2.01, 3.73, 31.19], [-1.16, 1.68, 29.81], [0.85, 2.52, 40.6], [-2.98, 5.52, 39.13], [0.86, 2.53, 37.45], [-2.98, 5.52, 35.87], [0.85, 2.5, 34.35], [-3.23, 5.54, 32.64], [1.03, 2.5, 30.85], [-1.73, 5.54, 29.07], [1.81, 5.52, 40.6], [2.77, 3.52, 39.13], [1.82, 5.52, 37.45], [2.77, 3.53, 35.87], [1.85, 5.58, 34.28], [2.76, 3.54, 32.79], [1.82, 5.49, 31.23], [3.22, 3.7, 29.98], [-0.11, 9.51, 40.6], [0.85, 7.52, 39.13], [-0.1, 9.52, 37.45], [0.86, 7.52, 35.87], [-0.13, 9.53, 34.33], [0.88, 7.64, 32.77], [-4.16, 4.93, 29.67], [0.81, 7.44, 29.93], [-1.07, 6.52, 40.6], [-0.1, 4.52, 39.13], [-1.06, 6.52, 37.45], [-0.1, 4.52, 35.87], [-1.07, 6.48, 34.33], [-0.01, 4.39, 32.72], [-1.08, 6.51, 31.44], [0.34, 4.44, 29.33]], "largest_force_eV_per_A": 0.051}, "notes_on_the_results": {"warnings": ["AlF₃'s bare levels, and so the dipole, are those of its partly filled plane, and may be far from a real surface's. So may the line-up, where the crystals hardly bond.", "The joined cell has rearranged, moving an atom of Au in AuZn by 1.6 Å, and another search could end elsewhere.", "Alone, the slab of AuZn has rearranged, moving an atom of Au by 1.6 Å, much as in the joined cell. Its bare levels are that slab's, and the work is measured against it."]}, "run_times": ["structure search with the learned potential PET-MAD and D3 (136 atoms): 1,157 s on 16 vCPUs (AMD EPYC).", "r²SCAN+rVV10 potentials and edges of a bulk crystal in our DFT code (8 atoms): 9 s on 16 vCPUs (AMD EPYC).", "HSE06 band edges of a bulk crystal in our DFT code (8 atoms): 10 s on 16 vCPUs (Intel Xeon).", "r²SCAN+rVV10 relaxation of a slab in our DFT code, 5 runs (40 to 136 atoms): 56 to 591 s each on 16 vCPUs (Intel Xeon).", "r²SCAN+rVV10 single point of a slab in our DFT code, 5 runs (40 to 136 atoms): 72 to 1,090 s each on 16 vCPUs (Intel Xeon)."]}